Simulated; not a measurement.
{"reaction": "Ir(MeCp)(chd) + CH3 → Ir(cyclo[C(CH2)CHCHCHCH])(chd) + CH4", "what": "Abstraction in the gas: CH3 takes H from C.", "abbreviations": {"MeCp": "methylcyclopentadienyl, C6H7", "chd": "1,3-cyclohexadiene, C6H8"}, "about": "One reaction of two uncharged molecules in the gas. The first is a precursor for atomic layer or chemical vapour deposition, a fragment of one or the product of its earlier exchanges, and the other a co-reactant, etchant, by-product or radical that it may meet. Such reactions run where doses overlap, and are only analogues of those on a surface. The reaction was listed by rule, so the same pair may react faster in another way, and its molecules may never have been made. Each is taken as a monomer, though some, such as BH3 and many of Al's, dimerise. Formulas show which atoms are joined, and no multiple bonds.", "method": {"program": "PySCF 2.15.1, in Gaussian basis sets with density fitting. Elements beyond Kr have scalar-relativistic core potentials, and lighter ones no relativity.", "search": "The learned potential OrbMol-v2 searched each molecule's shapes, conformers and spins. It sought the path from random guesses with the bonds half made, and by drawing the free molecules together, and followed each saddle down on both sides. Isomers of one complex are taken to interconvert freely.", "structures": "The lowest few forms of each molecule and the lowest path's saddles were relaxed in ωB97X-D3(BJ), in def2-TZVP with def2-SVP on C and H. So were that path's intermediates, and the reactants' complex and the deepest one where the potential binds them by over 34 kJ/mol, in one whole spin. That functional also gave the harmonic vibrations (by finite differences), the dipoles, the Mayer bond orders and the Hirshfeld charges, whose free atoms are spherical, spin-restricted Hartree–Fock ones.", "energies": "Single points on those structures in def2-TZVPD, with no counterpoise correction. ωB97M-V is the main method, and each molecule has the spin that is lowest in it. Open shells are unrestricted, and so is a singlet saddle, pair's complex or molecule with a partly filled d shell, where ωB97X-D3(BJ) finds that lower. Those states were tested for stability only in that functional, from which the others start. The d⁰ molecules of Cr, Ru and Os were tested too, unless a doubt says otherwise, but are taken as open shells only where all four functionals prefer that by 8 kJ/mol or more, since exact exchange favours it. Other singlet molecules are restricted and untested. r²SCAN has no exact exchange, and usually puts barriers too low. Spin–orbit coupling is left out, but for the levels of free O, OH and halogen atoms, which are from separate first-order PBE0 runs in our DFT code.", "thermal_terms": "Ideal gases at 1 bar, of rigid rotors with unscaled harmonic vibrations, each in one conformer. The entropy of modes under about 100 cm⁻¹ is damped by Grimme's formula. All the methods share these terms.", "rates": "Transition-state theory from the free reactants over each saddle, with Eckart's tunnelling. That is in series with their meeting, as hard spheres 5 Å across, and with the products' parting, by detailed balance with such a meeting (or for a single product, with its falling apart at kT/h). They're forward rates, in the limit of high pressure, with any complex in a steady state. An error of 10 kJ/mol changes one eightfold at 300 °C. The shared entropies' error can be tenfold too, and isn't in the spread."}, "known_errors": ["Against measurements on small molecules, ωB97M-V missed three of our five marks. Its reaction enthalpies are off by 7 kJ/mol on average (8%) in 27 cases with no transition metal, which passed, and by 20 (24%) in 14 with one, which missed. Its 16 rates of abstraction are off threefold on average, which passed. Its 12 other rates are off twentyfold, and their changes between like cases by 106%, which missed. The worst are its only two of transition metals: Ti(NMe2)4 with NH3 is ten million times too slow, for no known reason, and Fe(CO)4 with H2, which changes spin, 20,000 times too fast. Its 20 activation energies are off by 7 kJ/mol (42%), which missed. In that order CCSD(T), which lacks that Ti case, is off by 6%, 16%, elevenfold, eightfold and 21%. Four more cases have no calculated rate. Nearly all the rates are of silanes and germanes, and none is of Mo, W, Ru, Rh or Ir, nor of an exchange between centres, a silylation, an addition to an oxo or a transfer of O.", "In 47 random cases with a rate, most of them small, a separate search from other random starts gave one over ten times higher in 1 (2%), by 300,000 times, and over ten times lower in 2.", "DFT refines only the potential's lowest saddle for a stage, unless that fails. "], "molecules": {"Ir(MeCp)(chd)": {"spin": "singlet", "reacting_bonds": ["C–H 1.10 Å, order 0.96"], "charges_e": ["Ir +0.15", "C -0.11"], "dipole_D": 1.13, "symmetry_number": 1}, "CH3": {"spin": "doublet", "dipole_D": 0.0, "symmetry_number": 6}, "Ir(cyclo[C(CH2)CHCHCHCH])(chd)": {"spin": "doublet", "charges_e": ["Ir +0.16"], "dipole_D": 0.52, "symmetry_number": 1}, "CH4": {"spin": "singlet", "reacting_bonds": ["C–H 1.10 Å, order 1.00"], "dipole_D": 0.0, "symmetry_number": 12}}, "reaction_enthalpy_at_298_K_kJ_mol": {"ωB97M-V": -49.5, "PW6B95-D3(BJ)": -60.9, "PBE0-D3(BJ)": -54.7, "r²SCAN-D4": -57.8, "range": "11.4 kJ/mol, 20% of their mean size", "signs": "agree"}, "of_which_zero_point_kJ_mol": 3.6, "reaction_entropy_at_298_K_J_mol_K": -7.9, "ωB97M-V_reaction_free_energy_at_1_bar_kJ_mol": {"100 °C": -46.6, "200 °C": -45.7, "300 °C": -44.7, "400 °C": -43.7}, "paths": [{"whole_spin": "doublet", "tries": 224, "path": "The lowest found. A lower one may exist.", "stages": [{"saddle_between": "the reactants' complex and the products' complex, by descents on the potential, whose saddle is like this one", "imaginary_mode_cm-1": "1786i", "enthalpy_over_the_free_reactants_at_298_K_kJ_mol": {"ωB97M-V": 45.7, "PW6B95-D3(BJ)": 33.0, "PBE0-D3(BJ)": 29.4, "r²SCAN-D4": 28.2, "range": "17.5 kJ/mol, 51% of their mean size", "signs": "agree"}, "of_which_zero_point_kJ_mol": -2.4, "entropy_at_298_K_J_mol_K": -143.9, "parting": ["C–H 1.30 Å, order 0.56"], "forming": ["C–H 1.39 Å, order 0.50"], "charge_on_the_first_reactants_atoms_e": 0.01, "spin_on_them": 0.48, "structure_Å": "Ir 0.00 0.00 0.00; C 0.51 2.63 2.09; H 1.05 2.86 3.02; H 1.37 2.95 1.17; H -0.34 3.32 1.94; C 0.15 1.20 1.95; C 1.05 0.09 2.01; H 2.13 0.16 2.15; C 0.30 -1.12 1.87; H 0.70 -2.13 1.89; C -1.09 -0.77 1.73; H -1.93 -1.47 1.66; C -1.16 0.66 1.74; H -2.08 1.25 1.66; C 1.21 0.04 -1.72; H 2.28 0.27 -1.68; C 0.21 1.06 -1.81; H 0.47 2.12 -1.84; C -1.13 0.54 -1.70; H -1.92 1.29 -1.56; C -1.55 -0.66 -2.55; H -2.52 -1.03 -2.18; H -1.72 -0.34 -3.59; C -0.48 -1.75 -2.46; H -0.08 -2.01 -3.45; H -0.90 -2.68 -2.04; C 0.65 -1.29 -1.55; H 1.38 -2.07 -1.28; C 2.32 3.25 0.20; H 3.13 3.77 0.74; H 1.80 3.88 -0.53; H 2.59 2.26 -0.18"}], "lowest_complexes_found": [{"what": "the reactants' complex", "enthalpy_over_the_free_reactants_at_298_K_kJ_mol": {"ωB97M-V": -2.5, "PW6B95-D3(BJ)": -3.3, "PBE0-D3(BJ)": -3.5, "r²SCAN-D4": -2.0, "range": "1.5 kJ/mol, of values near zero", "signs": "too near zero to tell"}, "entropy_at_298_K_J_mol_K": -104.1, "parting": ["C–H 1.10 Å, order 0.96"], "forming": ["C–H 2.84 Å, order 0.02"], "charge_on_the_first_reactants_atoms_e": 0.0, "spin_on_them": 0.02}]}], "rates": {"°C": [100, 200, 300, 400], "log10_rate_constant_cm3_per_molecule_and_s": {"ωB97M-V": [-19.3, -18.3, -17.5, -16.9], "PW6B95-D3(BJ)": [-17.6, -16.9, -16.4, -15.9], "PBE0-D3(BJ)": [-17.2, -16.6, -16.1, -15.7], "r²SCAN-D4": [-17.0, -16.4, -15.9, -15.6], "range": [2.3, 1.9, 1.6, 1.3]}, "ωB97M-V_log10_chance_per_collision": [-10.1, -9.1, -8.4, -7.8], "ωB97M-V_limited_at_300_°C_by": "a saddle", "ωB97M-V_tunnelling_factor_at_the_highest_saddle": [12.0, 4.1, 2.5, 1.9]}, "run_times": ["search over shapes, conformers and spins, with the learned potential OrbMol-v2, 2 runs (27 to 28 atoms): 157 to 219 s each on 16 vCPUs (AMD EPYC).", "ωB97X-D3(BJ) relaxations and vibrations, and single points in four functionals, in PySCF, 2 runs (27 to 28 atoms): 4,936 to 6,047 s each on 8 vCPUs (Intel Xeon).", "search over shapes, conformers and spins, with the learned potential OrbMol-v2, 2 runs (4 to 5 atoms): 9 to 13 s each on 4 vCPUs (AMD EPYC, Intel Xeon).", "ωB97X-D3(BJ) relaxations and vibrations, and single points in four functionals, in PySCF, 2 runs (4 to 5 atoms): 15 to 17 s each on 4 vCPUs (AMD EPYC).", "search for a reaction's path, with the learned potential OrbMol-v2, 2 runs (32 atoms): 593 to 955 s each on 16 vCPUs (AMD EPYC, Intel Xeon).", "ωB97X-D3(BJ) saddle search and vibrations, and single points in four functionals, in PySCF (32 atoms): 5,640 s on 16 vCPUs (AMD EPYC).", "ωB97X-D3(BJ) relaxation of a complex, its vibrations, and single points in four functionals, in PySCF (32 atoms): 5,279 s on 16 vCPUs (Intel Xeon)."]}